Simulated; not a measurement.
{"material": "P-4m2 Si₃Ge(112) [diamond structure (110)] on P6₃/mmc MoS₂(0001)", "family": "junctions of semiconductors and insulators", "design": {"substrate": "MoS2", "film": "Si3Ge", "fit": 1}, "method": "One abrupt interface between two stoichiometric slabs in vacuum, at 0 K, with the film strained to the substrate. Indices are on the axes of each space group's standard setting. Each crystal was relaxed beforehand in r²SCAN+rVV10 in VASP. The learned potential PET-MAD ranked its faces and endings, and with D3 chose the arrangement, and but for magnetic metals and some other magnets set the film's thinning and inner displacements and each slab's far face, which DFT holds as they are. r²SCAN+rVV10 in our DFT code (PAW, 480 eV, dipole correction) relaxed up to 6 Å on each side of the interface, and the same atoms of each slab alone, for up to three pairs of endings. The values are those of the pair with the highest work of separation less the cost of its two cuts, which is the potential's less what the bare slabs gain in DFT. Band edges are those of the unstrained bulk crystals in HSE06, plus any spin–orbit shift from r²SCAN in VASP, lined up by the atoms' potentials in each slab's middle, and followed to the interface along any field there.", "check_against_measurements": {"summary": "The valence offsets were compared with published measurements on 103 pairs, whatever face was measured, and the conduction offsets on 40, many of them derived from measured gaps. They were 0.91 and 0.93 eV off (root mean square). Half of the valence offsets were within 0.38 eV, but 19 missed by over 1 eV, and the worst by 3.9 eV. Sorted afterwards, those with a face that is said to be made neutral by a partly filled plane, or with a warning of a field, did no better than predicting no change, and those with a gap of over 6 eV were about 1.2 eV off. The work and the dipole are unchecked. About a fifth of the library was added after this comparison: most of its magnets, ordered alloys and semimetals, every crystal of over 24 atoms, and those with Pr, Nd or a noble gas.", "properties": {"valence offset": {"bar": "missed, with a mean error in a change of 0.92 eV, against a bar of 0.35 and 1.76 for predicting no change", "least_change_taken_as_resolved": "0.95 eV"}, "conduction offset": {"bar": "missed, with a mean error in a change of 0.70 eV, against a bar of 0.35 and 1.42 for predicting no change", "least_change_taken_as_resolved": "0.95 eV"}}}, "warnings": ["Si₃Ge is a small ordered cell, which stands for a crystal whose mixed atoms are usually disordered. Its gap and band edges may differ from a random one's by a few tenths of an eV.", "Nothing tests how far the two crystals would react in time, or whether this interface could be grown. Other faces, endings or oxygen contents can give very different values."], "caution": "Some of these results are doubtful; see the notes after them.", "substrate": {"formula": "MoS2", "space_group": "P6_3/mmc", "lattice_lengths_A": [3.175, 3.175, 12.402], "face": "(0001)", "cells_in_the_ending": 1, "outer_planes_before_relaxing": "S, Mo at 1.6 Å", "on_the_relaxed_bare_face": "each element's outermost atom lies at a depth of 0.0 Å for S and 1.6 Å for Mo", "hse06_gap_eV": 1.45, "r2scan_rvv10_gap_without_spin_orbit_coupling_eV": 1.01, "spin_orbit_coupling_included": true, "bare_ionisation_energy_eV": 5.73, "bare_electron_affinity_eV": 4.29}, "film": {"formula": "Si3Ge", "space_group": "P-4m2", "lattice_lengths_A": [3.868, 3.868, 5.496], "face": "(112)", "cells_in_the_ending": 1, "outer_planes_before_relaxing": "Si₃Ge, Si₃Ge at 2.0 Å", "on_the_relaxed_bare_face": "each element's outermost atom lies at a depth of 0.0 Å for Ge and 0.3 Å for Si", "note": "The lattice lengths are the unstrained crystal's, and the bare levels the strained film's.", "hse06_gap_eV": 0.82, "r2scan_rvv10_gap_without_spin_orbit_coupling_eV": 0.47, "spin_orbit_coupling_included": true, "bare_ionisation_energy_eV": 5.29, "bare_electron_affinity_eV": 4.46}, "fit": "2 cells of Si₃Ge(112) on 10 of MoS₂(0001), with [1-10] along [1-100], in 87.3 Å² and 224 atoms; the film is strained by +2.4% and +0.5% in the plane and −0.6% along its normal", "values": {"valence_offset_eV": 0.22, "conduction_offset_eV": -0.4, "work_of_separation_J_per_m2": 0.26, "shortest_distance_across_A": 2.47, "interface_dipole_eV": -0.23, "alignment": "straddling (type I), with the lower conduction edge in Si₃Ge and the higher valence edge in Si₃Ge"}, "standard_errors": {}, "definitions": {"valence_offset_eV": "The film's valence edge less the substrate's.", "conduction_offset_eV": "The film's conduction edge less the substrate's.", "work_of_separation_J_per_m2": "The energy to part the interface into two relaxed slabs, with the film still strained.", "shortest_distance_across_A": "The shortest distance between an atom of the substrate and one of the film.", "interface_dipole_eV": "How far joining raises the film's levels against the substrate's, from where a common vacuum level puts them."}, "search": ["the learned potential PET-MAD, with D3's dispersion, relaxed 32 placings, and has a work of separation of 0.46 J/m² for this one", "MoS₂ ends, before relaxing and in one cell of its face, in S, Mo at 1.6 Å", "Si₃Ge ends, before relaxing and in one cell of its face, in Si₃Ge, Si₃Ge at 2.0 Å", "Si₃Ge's indices are on its ordered cell's axes, and its (112) is the (110) face of its parent diamond structure", "the far face of Si₃Ge, away from the interface, is capped with hydrogen, which the count of atoms includes"], "other_endings": [], "bonding": "shortest distance across 2.47 Å (Si–S, the film's atom first); contacts within 1.17 times their covalent radii and 0.7 Å of both atoms' shortest: Si–S 2.3 per nm² at 2.47–2.51 Å, Ge–S 1.1 per nm² at 2.63 Å", "structure": {"cell_A": [[0.0, 5.499, 0.0], [-15.874, 0.0, 0.0], [0.0, 0.0, 60.48]], "symbols": "S Mo S S Mo S S Mo S S Mo S S Mo S S Mo S S Mo S S Mo S S Mo S S Mo S S Mo S S Mo S S Mo S S Mo S S Mo S S Mo S S Mo S S Mo S S Mo S S Mo S S Mo S S Mo S S Mo S S Mo S S Mo S S Mo S S Mo S S Mo S S Mo S S Mo S S Mo S S Mo S S Mo S S Mo S S Mo S S Mo S S Mo S S Mo S S Mo S S Mo S Si Ge Si Si Si Ge Si Si Si Ge Si Si Si Ge Si Si Si Ge Si Si Si Ge Si Si Si Ge Si Si Si Ge Si Si Si Ge Si Si Si Ge Si Si Si Ge Si Si Si Ge Si Si H H H H Si Ge Si Si Si Ge Si Si Si Ge Si Si Si Ge Si Si Si Ge Si Si Si Ge Si Si Si Ge Si Si Si Ge Si Si Si Ge Si Si Si Ge Si Si Si Ge Si Si Si Ge Si Si H H H H", "substrate_atoms": 120, "positions_from_the_learned_potential_A": [[-11.11, 0.92, 7.2], [-12.7, 1.83, 8.75], [-11.11, 0.92, 10.31], [-12.7, 1.83, 13.36], [-11.11, 0.92, 14.91], [-12.7, 1.83, 16.47], [-11.11, 0.92, 19.56], [-12.7, 1.83, 21.11], [-11.11, 0.92, 22.67], [-12.74, 1.85, 25.67], [-11.1, 0.93, 27.16], [-12.56, 1.84, 28.85], [-12.7, 3.67, 7.2], [-14.29, 4.58, 8.75], [-12.7, 3.67, 10.31], [-14.29, 4.58, 13.36], [-12.7, 3.67, 14.91], [-14.29, 4.58, 16.47], [-12.7, 3.67, 19.56], [-14.29, 4.58, 21.11], [-12.7, 3.67, 22.67], [-14.3, 4.6, 25.76], [-12.65, 3.65, 27.26], [-14.21, 4.58, 28.85], [-7.94, 0.92, 7.2], [-9.53, 1.83, 8.75], [-7.94, 0.92, 10.31], [-9.52, 1.83, 13.36], [-7.94, 0.92, 14.91], [-9.52, 1.83, 16.47], [-7.94, 0.92, 19.56], [-9.52, 1.83, 21.11], [-7.94, 0.92, 22.67], [-9.57, 1.83, 25.52], [-7.94, 0.93, 27.04], [-9.45, 1.84, 28.65], [-9.53, 3.67, 7.2], [-11.11, 4.58, 8.75], [-9.53, 3.67, 10.31], [-11.11, 4.58, 13.36], [-9.52, 3.67, 14.91], [-11.11, 4.58, 16.47], [-9.52, 3.67, 19.56], [-11.11, 4.58, 21.11], [-9.52, 3.67, 22.67], [-11.16, 4.59, 25.61], [-9.51, 3.66, 27.1], [-10.97, 4.61, 28.76], [-4.76, 0.92, 7.2], [-6.35, 1.83, 8.75], [-4.76, 0.92, 10.31], [-6.35, 1.83, 13.36], [-4.76, 0.92, 14.91], [-6.35, 1.83, 16.47], [-4.76, 0.92, 19.56], [-6.35, 1.83, 21.11], [-4.76, 0.92, 22.67], [-6.3, 1.83, 25.53], [-4.77, 0.93, 27.17], [-6.42, 1.84, 28.64], [-6.35, 3.67, 7.2], [-7.94, 4.58, 8.75], [-6.35, 3.67, 10.31], [-7.94, 4.58, 13.36], [-6.35, 3.67, 14.91], [-7.94, 4.58, 16.47], [-6.35, 3.67, 19.56], [-7.94, 4.58, 21.11], [-6.35, 3.67, 22.67], [-7.93, 4.57, 25.51], [-6.36, 3.66, 27.1], [-7.93, 4.63, 28.59], [-1.59, 0.92, 7.2], [-3.18, 1.83, 8.75], [-1.59, 0.92, 10.31], [-3.17, 1.83, 13.36], [-1.59, 0.92, 14.91], [-3.17, 1.83, 16.47], [-1.59, 0.92, 19.56], [-3.17, 1.83, 21.11], [-1.59, 0.92, 22.67], [-3.13, 1.85, 25.67], [-1.6, 0.97, 27.29], [-3.3, 1.84, 28.86], [-3.18, 3.67, 7.2], [-4.76, 4.58, 8.75], [-3.18, 3.67, 10.31], [-4.76, 4.58, 13.36], [-3.17, 3.67, 14.91], [-4.76, 4.58, 16.47], [-3.17, 3.67, 19.56], [-4.76, 4.58, 21.11], [-3.17, 3.67, 22.67], [-4.7, 4.59, 25.62], [-3.22, 3.65, 27.27], [-4.9, 4.6, 28.76], [-14.29, 0.92, 7.2], [-0.0, 1.83, 8.75], [-14.29, 0.92, 10.31], [-0.0, 1.83, 13.36], [-14.29, 0.92, 14.91], [-0.0, 1.83, 16.47], [-14.29, 0.92, 19.56], [-0.0, 1.83, 21.11], [-14.29, 0.92, 22.67], [-15.87, 1.84, 25.73], [-14.27, 0.96, 27.29], [-15.87, 1.82, 28.88], [-0.0, 3.67, 7.2], [-1.59, 4.58, 8.75], [-0.0, 3.67, 10.31], [-1.59, 4.58, 13.36], [-0.0, 3.67, 14.91], [-1.59, 4.58, 16.47], [-0.0, 3.67, 19.56], [-1.59, 4.58, 21.11], [-0.0, 3.67, 22.67], [-1.57, 4.6, 25.76], [-15.87, 3.63, 27.33], [-1.65, 4.59, 28.85], [-4.01, 1.21, 52.04], [-1.99, 5.43, 52.03], [-5.99, 5.42, 52.01], [-0.0, 1.27, 52.01], [-6.0, 3.99, 50.15], [-3.99, 2.66, 50.14], [-0.03, 2.66, 50.12], [-1.98, 4.01, 50.11], [-0.05, 1.25, 48.23], [-5.97, 5.41, 48.22], [-2.01, 5.4, 48.2], [-3.97, 1.27, 48.19], [-2.04, 4.0, 46.3], [-0.02, 2.67, 46.29], [-4.01, 2.65, 46.28], [-5.96, 4.03, 46.27], [-4.02, 1.25, 44.37], [-2.0, 5.42, 44.37], [-5.98, 5.4, 44.35], [-15.87, 1.28, 44.34], [-5.99, 4.0, 42.45], [-3.97, 2.67, 42.44], [-0.02, 2.65, 42.42], [-1.97, 4.03, 42.42], [-0.03, 1.25, 40.52], [-5.95, 5.42, 40.51], [-1.99, 5.4, 40.5], [-3.95, 1.28, 40.49], [-2.01, 4.0, 38.59], [-15.86, 2.67, 38.58], [-3.97, 2.65, 38.57], [-5.92, 4.03, 38.56], [-3.98, 1.25, 36.66], [-1.96, 5.42, 36.66], [-5.94, 5.4, 36.64], [-15.83, 1.28, 36.63], [-5.97, 4.03, 34.72], [-3.96, 2.67, 34.74], [-15.86, 2.67, 34.76], [-1.95, 4.0, 34.73], [-0.01, 1.19, 32.95], [-5.91, 5.46, 32.77], [-1.96, 5.41, 32.86], [-3.89, 1.24, 32.82], [-1.96, 3.99, 31.01], [-7.93, 2.77, 30.86], [-3.89, 2.66, 30.98], [-5.82, 3.96, 30.92], [-4.01, 2.07, 53.27], [-1.97, 4.54, 53.28], [-6.02, 4.58, 53.25], [-15.87, 2.12, 53.24], [-11.95, 1.21, 52.04], [-9.93, 5.43, 52.03], [-13.93, 5.42, 52.01], [-7.94, 1.27, 52.01], [-13.94, 3.99, 50.15], [-11.92, 2.66, 50.14], [-7.97, 2.66, 50.12], [-9.92, 4.01, 50.11], [-7.99, 1.25, 48.23], [-13.91, 5.41, 48.22], [-9.95, 5.4, 48.2], [-11.9, 1.27, 48.19], [-9.98, 4.0, 46.3], [-7.96, 2.67, 46.29], [-11.94, 2.65, 46.28], [-13.89, 4.03, 46.27], [-11.96, 1.25, 44.37], [-9.94, 5.42, 44.37], [-13.92, 5.4, 44.35], [-7.93, 1.28, 44.34], [-13.93, 4.0, 42.45], [-11.91, 2.67, 42.44], [-7.96, 2.65, 42.42], [-9.91, 4.03, 42.42], [-7.97, 1.25, 40.52], [-13.89, 5.42, 40.51], [-9.93, 5.4, 40.5], [-11.88, 1.28, 40.49], [-9.94, 4.0, 38.59], [-7.92, 2.67, 38.58], [-11.91, 2.65, 38.57], [-13.86, 4.03, 38.56], [-11.92, 1.25, 36.66], [-9.9, 5.42, 36.66], [-13.88, 5.4, 36.64], [-7.9, 1.28, 36.63], [-13.89, 3.99, 34.77], [-11.87, 2.68, 34.74], [-7.92, 2.65, 34.7], [-9.87, 4.03, 34.69], [-7.95, 1.29, 32.76], [-13.87, 5.42, 32.86], [-9.92, 5.46, 32.79], [-11.89, 1.25, 32.81], [-10.01, 4.01, 30.96], [-15.86, 2.67, 31.13], [-11.91, 2.66, 30.97], [-13.86, 3.95, 30.99], [-11.95, 2.07, 53.27], [-9.9, 4.54, 53.28], [-13.96, 4.58, 53.25], [-7.93, 2.12, 53.24]], "relaxed_positions_A": [[-11.11, 0.92, 7.2], [-12.7, 1.83, 8.75], [-11.11, 0.92, 10.31], [-12.7, 1.83, 13.36], [-11.11, 0.92, 14.91], [-12.7, 1.83, 16.47], [-11.11, 0.92, 19.56], [-12.7, 1.83, 21.11], [-11.11, 0.92, 22.67], [-12.74, 1.83, 25.7], [-11.11, 0.92, 27.2], [-12.64, 1.81, 28.83], [-12.7, 3.67, 7.2], [-14.29, 4.58, 8.75], [-12.7, 3.67, 10.31], [-14.29, 4.58, 13.36], [-12.7, 3.67, 14.91], [-14.29, 4.58, 16.47], [-12.7, 3.67, 19.56], [-14.29, 4.58, 21.11], [-12.7, 3.67, 22.67], [-14.31, 4.56, 25.77], [-12.69, 3.65, 27.3], [-14.23, 4.57, 28.92], [-7.94, 0.92, 7.2], [-9.53, 1.83, 8.75], [-7.94, 0.92, 10.31], [-9.52, 1.83, 13.36], [-7.94, 0.92, 14.91], [-9.52, 1.83, 16.47], [-7.94, 0.92, 19.56], [-9.52, 1.83, 21.11], [-7.94, 0.92, 22.67], [-9.54, 1.83, 25.63], [-7.94, 0.92, 27.17], [-9.51, 1.82, 28.75], [-9.53, 3.67, 7.2], [-11.11, 4.58, 8.75], [-9.53, 3.67, 10.31], [-11.11, 4.58, 13.36], [-9.52, 3.67, 14.91], [-11.11, 4.58, 16.47], [-9.52, 3.67, 19.56], [-11.11, 4.58, 21.11], [-9.52, 3.67, 22.67], [-11.15, 4.56, 25.68], [-9.52, 3.65, 27.21], [-11.06, 4.6, 28.78], [-4.76, 0.92, 7.2], [-6.35, 1.83, 8.75], [-4.76, 0.92, 10.31], [-6.35, 1.83, 13.36], [-4.76, 0.92, 14.91], [-6.35, 1.83, 16.47], [-4.76, 0.92, 19.56], [-6.35, 1.83, 21.11], [-4.76, 0.92, 22.67], [-6.32, 1.83, 25.64], [-4.76, 0.92, 27.21], [-6.37, 1.82, 28.75], [-6.35, 3.67, 7.2], [-7.94, 4.58, 8.75], [-6.35, 3.67, 10.31], [-7.94, 4.58, 13.36], [-6.35, 3.67, 14.91], [-7.94, 4.58, 16.47], [-6.35, 3.67, 19.56], [-7.94, 4.58, 21.11], [-6.35, 3.67, 22.67], [-7.93, 4.56, 25.64], [-6.35, 3.65, 27.21], [-7.94, 4.61, 28.74], [-1.59, 0.92, 7.2], [-3.18, 1.83, 8.75], [-1.59, 0.92, 10.31], [-3.17, 1.83, 13.36], [-1.59, 0.92, 14.91], [-3.17, 1.83, 16.47], [-1.59, 0.92, 19.56], [-3.17, 1.83, 21.11], [-1.59, 0.92, 22.67], [-3.13, 1.84, 25.71], [-1.57, 0.92, 27.28], [-3.23, 1.81, 28.85], [-3.18, 3.67, 7.2], [-4.76, 4.58, 8.75], [-3.18, 3.67, 10.31], [-4.76, 4.58, 13.36], [-3.17, 3.67, 14.91], [-4.76, 4.58, 16.47], [-3.17, 3.67, 19.56], [-4.76, 4.58, 21.11], [-3.17, 3.67, 22.67], [-4.72, 4.56, 25.69], [-3.18, 3.65, 27.31], [-4.81, 4.6, 28.8], [-14.29, 0.92, 7.2], [-0.0, 1.83, 8.75], [-14.29, 0.92, 10.31], [0.0, 1.83, 13.36], [-14.29, 0.92, 14.91], [0.0, 1.83, 16.47], [-14.29, 0.92, 19.56], [0.0, 1.83, 21.11], [-14.29, 0.92, 22.67], [-15.87, 1.85, 25.75], [-14.3, 0.92, 27.28], [-15.87, 1.81, 28.89], [-0.0, 3.67, 7.2], [-1.59, 4.58, 8.75], [-0.0, 3.67, 10.31], [-1.59, 4.58, 13.36], [0.0, 3.67, 14.91], [-1.59, 4.58, 16.47], [0.0, 3.67, 19.56], [-1.59, 4.58, 21.11], [0.0, 3.67, 22.67], [-1.57, 4.56, 25.77], [-15.88, 3.64, 27.36], [-1.63, 4.58, 28.91], [-4.01, 1.27, 52.36], [-1.99, 5.49, 52.34], [-5.99, 5.48, 52.33], [0.0, 1.32, 52.33], [-5.99, 4.05, 50.46], [-3.98, 2.71, 50.46], [-0.02, 2.72, 50.43], [-1.98, 4.07, 50.43], [-0.05, 1.31, 48.54], [-5.97, 5.47, 48.53], [-2.01, 5.46, 48.52], [-3.96, 1.33, 48.5], [-2.04, 4.06, 46.62], [-0.02, 2.72, 46.61], [-4.0, 2.71, 46.59], [-5.95, 4.09, 46.59], [-4.01, 1.31, 44.69], [-1.99, 5.47, 44.68], [-5.98, 5.46, 44.67], [-15.86, 1.34, 44.66], [-5.99, 4.06, 42.76], [-3.97, 2.72, 42.75], [-0.01, 2.71, 42.74], [-1.96, 4.09, 42.73], [-0.03, 1.31, 40.83], [-5.94, 5.47, 40.83], [-1.99, 5.46, 40.81], [-3.94, 1.34, 40.8], [-2.0, 4.06, 38.91], [-15.86, 2.72, 38.9], [-3.96, 2.71, 38.89], [-5.91, 4.09, 38.88], [-3.98, 1.31, 36.98], [-1.96, 5.47, 36.97], [-5.94, 5.46, 36.96], [-15.83, 1.34, 36.95], [-5.94, 4.07, 35.05], [-3.94, 2.71, 35.03], [-15.85, 2.71, 35.02], [-1.94, 4.06, 35.01], [-0.0, 1.24, 33.16], [-5.94, 5.6, 33.16], [-1.97, 5.45, 33.09], [-3.9, 1.33, 33.06], [-2.02, 3.95, 31.31], [-7.93, 2.64, 31.1], [-3.99, 2.71, 31.19], [-5.94, 3.73, 31.8], [-4.01, 2.13, 53.58], [-1.96, 4.6, 53.6], [-6.01, 4.64, 53.57], [-15.86, 2.17, 53.56], [-11.95, 1.27, 52.36], [-9.92, 5.49, 52.34], [-13.92, 5.48, 52.33], [-7.93, 1.32, 52.33], [-13.93, 4.05, 50.46], [-11.92, 2.71, 50.46], [-7.96, 2.72, 50.43], [-9.92, 4.07, 50.43], [-7.99, 1.31, 48.54], [-13.9, 5.47, 48.53], [-9.95, 5.46, 48.52], [-11.9, 1.33, 48.5], [-9.98, 4.06, 46.62], [-7.96, 2.72, 46.61], [-11.94, 2.71, 46.59], [-13.89, 4.09, 46.59], [-11.95, 1.31, 44.69], [-9.93, 5.47, 44.68], [-13.91, 5.46, 44.67], [-7.93, 1.34, 44.66], [-13.93, 4.06, 42.76], [-11.91, 2.72, 42.75], [-7.95, 2.71, 42.74], [-9.9, 4.09, 42.73], [-7.96, 1.31, 40.83], [-13.88, 5.47, 40.83], [-9.93, 5.46, 40.81], [-11.88, 1.34, 40.8], [-9.94, 4.06, 38.91], [-7.92, 2.72, 38.9], [-11.9, 2.71, 38.89], [-13.85, 4.09, 38.88], [-11.91, 1.31, 36.98], [-9.89, 5.47, 36.97], [-13.88, 5.46, 36.96], [-7.89, 1.34, 36.95], [-13.89, 4.06, 35.03], [-11.9, 2.71, 35.03], [-7.92, 2.75, 35.05], [-9.9, 4.08, 35.01], [-7.94, 1.4, 33.15], [-13.85, 5.46, 33.07], [-9.9, 5.6, 33.18], [-11.88, 1.35, 33.06], [-9.89, 3.75, 31.87], [-15.88, 2.74, 31.35], [-11.82, 2.71, 31.17], [-13.83, 3.91, 31.27], [-11.94, 2.13, 53.58], [-9.9, 4.6, 53.6], [-13.95, 4.64, 53.57], [-7.92, 2.17, 53.56]], "largest_force_eV_per_A": 0.053}, "notes_on_the_results": {"warnings": ["Alone, the slab of Si₃Ge has states deep in its gap, as a face that isn't fully reconstructed does. Its bare levels, the dipole and the work may therefore be far from a real surface's, and so may the line-up where the crystals hardly bond."]}, "run_times": ["structure search with the learned potential PET-MAD and D3 (224 atoms): 666 s on 16 vCPUs (AMD EPYC).", "r²SCAN+rVV10 potentials and edges of a bulk crystal in our DFT code, 2 runs (4 to 6 atoms): 4 to 5 s each on 16 vCPUs (AMD EPYC, Intel Xeon).", "HSE06 band edges of a bulk crystal in our DFT code, 2 runs (4 to 6 atoms): 6 to 7 s each on 16 vCPUs (AMD EPYC).", "r²SCAN+rVV10 relaxation of a slab in our DFT code, 3 runs (104 to 224 atoms): 54 to 914 s each on 16 vCPUs (AMD EPYC).", "r²SCAN+rVV10 single point of a slab in our DFT code, 3 runs (104 to 224 atoms): 50 to 332 s each on 16 vCPUs (AMD EPYC, Intel Xeon)."]}